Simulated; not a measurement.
{"material": "I4/m Zr₅Te₄(110) on Fm-3m KH(100)", "family": "metals on semiconductors and insulators", "design": {"substrate": "KH", "film": "Zr5Te4", "fit": 1}, "method": "One abrupt interface between two stoichiometric slabs in vacuum, at 0 K, with the film strained to the substrate. Indices are on the axes of each space group's standard setting. Each crystal was relaxed beforehand in r²SCAN+rVV10 in VASP. The learned potential PET-MAD ranked its faces and endings, and with D3 chose the arrangement, and but for magnetic metals and some other magnets set the film's thinning and inner displacements and each slab's far face, which DFT holds as they are. r²SCAN+rVV10 in our DFT code (PAW, 480 eV, dipole correction) relaxed up to 6 Å on each side of the interface, and the same atoms of each slab alone, for up to three pairs of endings. The values are those of the pair with the highest work of separation less the cost of its two cuts, which is the potential's less what the bare slabs gain in DFT. Band edges are those of the unstrained bulk crystals in HSE06, plus any spin–orbit shift from r²SCAN in VASP, lined up by the atoms' potentials in each slab's middle, and followed to the interface along any field there.", "check_against_measurements": {"summary": "The barriers were compared with published measurements on 249 pairs, whatever face was measured and with a pair's two barriers related by its measured gap, and were 0.45 eV off for electrons and 0.53 for holes (root mean square), with the largest misses on wide gaps. Their differences between two substrates under one metal beat predicting none, though for electrons only narrowly without the gaps of over 5 eV, but those between two metals on one substrate didn't: they were 0.44 eV off against 0.38, though 70% of those measured at 0.2 eV or more had the right sign. The works were compared with those of 62 pairs, mostly from liquid drops on ceramics or glass and then raised by 28% (the median by which the solid metals' calculated surface energies exceed their liquids' measured surface tensions), and were 0.76 J/m² too high on average, most of all on nitrides, SiC and diamond, and their differences were worse than predicting none (1.04 against 0.54 J/m²). The dipole is unchecked. Where two metals' barriers were calculated to differ by 0.65 eV or more, the measured difference was typically a third of that, so a ranking of metals is the calculation's, and may not hold in real contacts. The 25 electron barriers that were calculated at 0.6 eV or less, with 1.5 eV or more for holes, were 0.5 eV too low on average. About a fifth of the library was added after this comparison: most of its magnets, ordered alloys and semimetals, every crystal of over 24 atoms, and those with Pr, Nd or a noble gas. Eleven electron barriers with those metals, seven of them Cr's, were then 0.77 eV off, or 0.43 without Cr on BN, which was 2.2 eV too low. Three more were stopped unfinished.", "properties": {"electron barrier": {"bar": "missed, with an error in a change of substrate of 0.63 eV, against a bar of 0.40 and 1.31 for predicting no change", "least_change_taken_as_resolved": "0.65 eV"}, "hole barrier": {"bar": "missed, with an error in a change of substrate of 0.80 eV, against a bar of 0.40 and 1.71 for predicting no change", "least_change_taken_as_resolved": "0.8 eV"}}, "failed": {"a barrier's change between two metals on one substrate": "an error of 0.44 eV, against a bar of 0.40 and 0.38 for predicting no change", "work of separation": "an error in a change of 1.04 J/m², against a bar of 0.45 and 0.54 for predicting no change"}}, "known_limit": "Against measurements of liquid metals on crystals with a gap, this method's works of separation did worse than predicting no change. They are those of ideal, clean faces, and can be many times the measured ones, above all on diamond, SiC and nitrides. Our DFT code often warns that a k-mesh, which is shifted off Γ, lacks the crystal's symmetry. For 107 bulk crystals with that warning, the HSE06 gaps were within 0.1 eV of VASP's. Its effect on the slabs is untested.", "warnings": ["Nothing tests how far the two crystals would react in time, or whether this interface could be grown. Other faces, endings or oxygen contents can give very different values."], "caution": "Some of these results are doubtful; see the notes after them.", "substrate": {"formula": "KH", "space_group": "Fm-3m", "lattice_lengths_A": [5.623, 5.623, 5.623], "face": "(100)", "cells_in_the_ending": 1, "outer_planes_before_relaxing": "KH, KH at 2.8 Å", "on_the_relaxed_bare_face": "each element's outermost atom lies at a depth of 0.0 Å for K and 0.0 Å for H", "hse06_gap_eV": 4.51, "r2scan_rvv10_gap_without_spin_orbit_coupling_eV": 3.82, "spin_orbit_coupling_included": false, "bare_ionisation_energy_eV": 4.45, "bare_electron_affinity_eV": -0.05}, "film": {"formula": "Zr5Te4", "space_group": "I4/m", "lattice_lengths_A": [10.804, 10.804, 3.87], "face": "(110)", "cells_in_the_ending": 1, "outer_planes_before_relaxing": "ZrTe, Te at 0.8 Å, Zr at 2.1 Å, Zr at 2.5 Å", "on_the_relaxed_bare_face": "each element's outermost atom lies at a depth of 0.0 Å for Te and 0.4 Å for Zr", "note": "The lattice lengths are the unstrained crystal's, and the bare levels the strained film's.", "bare_work_function_eV": 3.7}, "fit": "2 cells of Zr₅Te₄(110) on 4 of KH(100), with [001] along [011], in 63.2 Å² and 92 atoms; the film is strained by +4.1% and +2.8% in the plane and −2.0% along its normal", "values": {"electron_barrier_eV": 1.36, "hole_barrier_eV": 3.14, "work_of_separation_J_per_m2": 0.67, "shortest_distance_across_A": 2.05, "interface_dipole_eV": 2.39}, "standard_errors": {}, "definitions": {"electron_barrier_eV": "The substrate's conduction edge less the Fermi level.", "hole_barrier_eV": "The Fermi level less the substrate's valence edge.", "work_of_separation_J_per_m2": "The energy to part the interface into two relaxed slabs, with the film still strained.", "shortest_distance_across_A": "The shortest distance between an atom of the substrate and one of the film.", "interface_dipole_eV": "How far joining raises the film's levels against the substrate's, from where a common vacuum level puts them."}, "search": ["the learned potential PET-MAD, with D3's dispersion, relaxed 32 placings, and has a work of separation of 0.76 J/m² for this one", "KH ends, before relaxing and in one cell of its face, in KH, KH at 2.8 Å", "Zr₅Te₄ ends, before relaxing and in one cell of its face, in ZrTe, Te at 0.8 Å, Zr at 2.1 Å, Zr at 2.5 Å"], "other_endings": [], "bonding": "shortest distance across 2.05 Å (Zr–H, the film's atom first); contacts within 1.17 times their covalent radii and 0.7 Å of both atoms' shortest: Zr–H 3.2 per nm² at 2.05–2.16 Å, Te–K 11.1 per nm² at 3.25–3.68 Å", "structure": {"cell_A": [[3.976, 0.0, 0.0], [0.0, 15.906, 0.0], [0.0, 0.0, 46.08]], "symbols": "K H K H K H K H K H K H K H K H K H K H K H K H K H K H K H K H K H K H K H K H K H K H K H K H K H K H K H K H Te Zr Te Zr Zr Zr Te Zr Te Te Zr Te Zr Zr Zr Te Zr Te Te Zr Te Zr Zr Zr Te Zr Te Te Zr Te Zr Zr Zr Te Zr Te", "substrate_atoms": 56, "positions_from_the_learned_potential_A": [[3.98, 3.98, 6.9], [1.98, 1.99, 6.95], [2.0, 2.0, 9.72], [3.97, 3.98, 9.71], [0.0, 0.0, 12.52], [1.99, 1.99, 12.52], [1.99, 1.99, 15.34], [3.98, -0.0, 15.34], [0.0, 0.0, 18.15], [1.99, 1.99, 18.15], [1.97, 2.0, 20.94], [3.95, 15.76, 20.93], [3.94, 15.71, 23.59], [1.95, 1.69, 23.55], [3.98, 7.95, 6.9], [1.98, 5.96, 6.95], [2.0, 5.97, 9.72], [3.97, 7.96, 9.71], [-0.0, 3.98, 12.52], [1.99, 5.96, 12.52], [1.99, 5.96, 15.34], [3.98, 3.98, 15.34], [-0.0, 3.98, 18.15], [1.99, 5.96, 18.15], [1.99, 5.91, 20.93], [3.96, 4.0, 21.11], [3.94, 3.36, 24.41], [3.96, 5.92, 25.03], [3.98, 11.93, 6.9], [1.98, 9.94, 6.95], [2.0, 9.95, 9.72], [3.97, 11.93, 9.71], [-0.0, 7.95, 12.52], [1.99, 9.94, 12.52], [1.99, 9.94, 15.34], [3.98, 7.95, 15.34], [-0.0, 7.95, 18.15], [1.99, 9.94, 18.15], [1.98, 9.98, 20.91], [3.96, 7.88, 21.06], [3.95, 8.25, 23.79], [1.96, 10.06, 23.49], [3.98, 15.91, 6.9], [1.98, 13.92, 6.95], [2.0, 13.93, 9.72], [3.97, 0.0, 9.71], [-0.0, 11.93, 12.52], [1.99, 13.92, 12.52], [1.99, 13.92, 15.34], [3.98, 11.93, 15.34], [-0.0, 11.93, 18.15], [1.99, 13.92, 18.15], [1.97, 13.88, 20.79], [3.96, 12.03, 21.11], [3.95, 11.8, 24.07], [1.97, 13.89, 24.87], [1.97, 13.06, 39.18], [1.97, 7.26, 38.75], [3.96, 9.42, 38.37], [3.96, 12.16, 37.17], [1.97, 14.72, 36.61], [1.97, 9.34, 36.19], [1.97, 12.09, 34.99], [3.96, 14.26, 34.33], [3.96, 8.52, 34.17], [3.96, 13.0, 31.69], [3.96, 7.27, 31.52], [1.97, 9.44, 30.85], [1.97, 12.21, 29.66], [3.95, 14.75, 29.22], [3.96, 9.35, 28.69], [3.95, 12.12, 27.51], [1.96, 14.26, 26.96], [1.97, 8.49, 26.68], [3.96, 5.1, 39.18], [3.95, 15.21, 38.75], [1.97, 1.47, 38.37], [1.97, 4.21, 37.17], [3.96, 6.77, 36.61], [3.96, 1.38, 36.19], [3.96, 4.14, 34.99], [1.97, 6.31, 34.33], [1.97, 0.56, 34.17], [1.97, 5.05, 31.69], [1.97, 15.22, 31.52], [3.95, 1.49, 30.88], [3.96, 4.24, 29.67], [1.96, 6.8, 29.23], [1.96, 1.42, 28.73], [1.97, 4.16, 27.49], [3.96, 6.31, 26.99], [3.95, 0.56, 26.74]], "relaxed_positions_A": [[3.98, 3.98, 6.9], [1.98, 1.99, 6.95], [2.0, 2.0, 9.72], [3.97, 3.98, 9.71], [0.0, 0.0, 12.52], [1.99, 1.99, 12.52], [1.99, 1.99, 15.34], [3.98, 0.0, 15.34], [0.0, 0.0, 18.15], [1.99, 1.99, 18.15], [1.98, 2.03, 20.95], [3.97, 15.77, 20.91], [3.95, 15.75, 23.63], [1.97, 1.75, 23.52], [3.98, 7.95, 6.9], [1.98, 5.96, 6.95], [2.0, 5.97, 9.72], [3.97, 7.96, 9.71], [0.0, 3.98, 12.52], [1.99, 5.96, 12.52], [1.99, 5.96, 15.34], [3.98, 3.98, 15.34], [0.0, 3.98, 18.15], [1.99, 5.96, 18.15], [1.98, 5.9, 21.01], [3.97, 4.02, 20.93], [3.95, 3.33, 24.57], [3.96, 5.95, 25.02], [3.98, 11.93, 6.9], [1.98, 9.94, 6.95], [2.0, 9.95, 9.72], [3.97, 11.93, 9.71], [0.0, 7.95, 12.52], [1.99, 9.94, 12.52], [1.99, 9.94, 15.34], [3.98, 7.95, 15.34], [0.0, 7.95, 18.15], [1.99, 9.94, 18.15], [1.98, 9.99, 20.92], [3.97, 7.9, 21.03], [3.96, 8.32, 23.86], [1.97, 10.12, 23.47], [3.98, 15.91, 6.9], [1.98, 13.92, 6.95], [2.0, 13.93, 9.72], [3.97, 0.0, 9.71], [0.0, 11.93, 12.52], [1.99, 13.92, 12.52], [1.99, 13.92, 15.34], [3.98, 11.93, 15.34], [0.0, 11.93, 18.15], [1.99, 13.92, 18.15], [1.98, 13.88, 20.85], [3.97, 12.04, 20.98], [3.96, 11.82, 24.16], [1.97, 13.93, 24.86], [1.97, 12.99, 39.2], [1.96, 7.19, 38.77], [3.96, 9.36, 38.39], [3.96, 12.1, 37.2], [1.97, 14.65, 36.64], [1.97, 9.27, 36.21], [1.97, 12.03, 35.01], [3.96, 14.19, 34.36], [3.96, 8.45, 34.2], [3.96, 12.93, 31.71], [3.95, 7.2, 31.55], [1.97, 9.37, 30.89], [1.97, 12.1, 29.69], [3.95, 14.72, 29.25], [3.96, 9.43, 28.73], [3.96, 12.15, 27.56], [1.97, 14.26, 26.99], [1.97, 8.52, 26.75], [3.96, 5.04, 39.2], [3.95, 15.14, 38.77], [1.97, 1.4, 38.39], [1.97, 4.15, 37.2], [3.95, 6.7, 36.64], [3.96, 1.32, 36.21], [3.96, 4.07, 35.01], [1.97, 6.24, 34.36], [1.97, 0.5, 34.2], [1.97, 4.98, 31.71], [1.97, 15.16, 31.55], [3.95, 1.42, 30.91], [3.96, 4.13, 29.7], [1.97, 6.77, 29.26], [1.97, 1.48, 28.76], [1.97, 4.18, 27.55], [3.96, 6.31, 27.04], [3.96, 0.57, 26.8]], "largest_force_eV_per_A": 0.02}, "notes_on_the_results": {"warnings": ["The joined cell has rearranged, moving an atom of H in KH by 2.3 Å, and another search could end elsewhere.", "The crystals have begun to react or mix, and the values include that. These atoms have lost at least half of their shortest bonds to their own crystal, and are bonded to the other: 1 H of KH (from K to Zr)."]}, "run_times": ["structure search with the learned potential PET-MAD and D3 (92 atoms): 189 s on 16 vCPUs (AMD EPYC).", "r²SCAN+rVV10 potentials and edges of a bulk crystal in our DFT code (2 atoms): 6 s on 16 vCPUs (Intel Xeon).", "HSE06 band edges of a bulk crystal in our DFT code (2 atoms): 4 s on 16 vCPUs (AMD EPYC).", "r²SCAN+rVV10 relaxation of a slab in our DFT code, 3 runs (36 to 92 atoms): 20 to 324 s each on 16 vCPUs (AMD EPYC).", "r²SCAN+rVV10 single point of a slab in our DFT code, 3 runs (36 to 92 atoms): 27 to 135 s each on 16 vCPUs (AMD EPYC)."]}